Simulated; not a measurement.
{"series": "Local modes of C_i–C_i(-1) across hosts", "what_changes": "the host", "about": "These values are gathered from the members' own records, and the series may have further members that aren't given here. A pair of members is compared in the methods that have both. The methods disagree on it if two put it in opposite orders, each by more than any stated margin, and it's otherwise too close to tell if one is within that margin. Signs are counted likewise. A percentage is null where the mean size is within the margin. Agreement between methods doesn't show that they're right.", "quantities": [{"quantity": "the harmonic wavenumber of the highest local vibrational mode of the defect's light atoms and their neighbours, in cm⁻¹", "methods_and_checks": ["Plane-wave PAW DFT in VASP, by finite displacements, in cells of 64 to 224 sites. Each method relaxes the defect itself, on one fixed lattice. A mode counts as local only outside the host's phonon bands, so a defect with none may still vibrate faster than one whose mode lies in a gap between them. Another method's value is for the mode that is highest in r²SCAN, though it may not be that method's own highest. It's r²SCAN's value times their ratio, which may be from a smaller cell or fewer k-points. A small v is a vacancy. For modes of heavier atoms, r²SCAN passed a check against 45 measured lines in semiconductors, with none in an oxide. It found no mode for one. Its harmonic values of the rest were 2.0% off on average and 9% at worst, and its changes between defects in one host were 8% off, with the right sign in 269 of the 270 that were over 3%. HSE06 was about 2% off, and PBEsol and RPBE 3 to 4% too low."], "members": [{"member": "diamond", "note": "In r²SCAN it lies 48% above the host's phonon bands. The light atom with the largest share is C (42%), which is nearest to C at 1.28 Å and C at 1.36 Å.", "r²SCAN": 1994.0, "HSE06": 2025.0, "PBEsol": 1950.0, "RPBE": 1961.0}, {"member": "silicon", "note": "In r²SCAN it lies 121% above the host's phonon bands. The light atom with the largest share is C (65%), which is nearest to Si at 1.76 Å and Si at 1.79 Å.", "r²SCAN": 1150.0, "HSE06": 1159.0, "PBEsol": 1121.0, "RPBE": 1123.0}], "agreement": {"margin": 10.0, "all methods": {"on_each_member's_sign": {"agree": 2, "disagree": 0}, "on_each_pair's_order": {"agree": 1, "disagree": 0}}, "HSE06 against r²SCAN": {"on_each_member's_sign": {"agree": 2, "disagree": 0}, "on_each_pair's_order": {"agree": 1, "disagree": 0}, "mean_difference": 20.0, "mean_absolute_difference_as_percent_of_the_mean_size": 1.3, "mean_absolute_difference_in_changes_between_members_as_percent_of_their_mean_size": 2.6}, "PBEsol against r²SCAN": {"on_each_member's_sign": {"agree": 2, "disagree": 0}, "on_each_pair's_order": {"agree": 1, "disagree": 0}, "mean_difference": -36.5, "mean_absolute_difference_as_percent_of_the_mean_size": 2.3, "mean_absolute_difference_in_changes_between_members_as_percent_of_their_mean_size": 1.8}, "RPBE against r²SCAN": {"on_each_member's_sign": {"agree": 2, "disagree": 0}, "on_each_pair's_order": {"agree": 1, "disagree": 0}, "mean_difference": -30.0, "mean_absolute_difference_as_percent_of_the_mean_size": 1.9, "mean_absolute_difference_in_changes_between_members_as_percent_of_their_mean_size": 0.7}}}]}